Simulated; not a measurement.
{"series": "Adsorption of Hf(NMe2)4 on NHx-ended silicon nitride, beyond DFT", "what_changes": "its form and face", "about": "These values are gathered from the members' own records, and the series may have further members that aren't given here. A pair of members is compared in the methods that have both. The methods disagree on it if two put it in opposite orders, each by more than any stated margin, and it's otherwise too close to tell if one is within that margin. Signs are counted likewise. A percentage is null where the mean size is within the margin. Agreement between methods doesn't show that they're right.", "quantities": [{"quantity": "adsorption energy, in eV", "methods_and_checks": ["Plane-wave PAW DFT, with one adsorbate in a periodic slab's cell. A learned potential proposed the poses, r²SCAN+rVV10 relaxed the best, and the other functionals took its lowest structure, which they relaxed again on metals and left as it was elsewhere, so another form may be lower in them. Each value is for the lowest structure found in which the adsorbate stays whole, counted from the clean slab and the free adsorbate, and is negative for binding. A member that reacted in every start, or in effect in its lowest structure, is missing. Reactions weren't searched for and no barrier was calculated, so a member with no remark on a lower product may be only metastable too. Members can also differ in their cell, as each one's coverage shows, and unlike surfaces in their slab's thickness and in how fully they're ended. The methods beyond DFT are single points on r²SCAN+rVV10's structures. The RPA takes the whole slab and PBEsol's orbitals, and rSE adds renormalised single excitations. A CCSD(T)-corrected value is RPA+rSE's on the slab, or failing that r²SCAN+rVV10's, plus CCSD(T)'s difference from it on a capped cluster."], "members": [{"member": "β-Si₃N₄(0001) with 6.0 NH₂ and 6.0 NH per nm²", "note": "0.7 per nm²; hydrogen-bonded; in r²SCAN+rVV10 its class is unchecked against measurements; in CCSD(T) its class is unchecked against measurements; a value beyond DFT has a doubt", "CCSD(T)-corrected": -0.77, "RPA+rSE": -0.83, "RPA": -0.6, "r²SCAN+rVV10": -0.92, "rev-vdW-DF2": -0.75, "RPBE-D3": -0.93, "HSE06-D3": -0.95, "ωB97M-V": -0.96}, {"member": "amorphous Si₃N₄ with 4.3 NH₂ and 4.3 NH per nm²", "note": "0.9 per nm²; Hf bonded to the surface's N at 2.33 Å, with 2 Si–N bonds of the slab opened; counted from a metastable form of the clean slab; in r²SCAN+rVV10 its class is unchecked against measurements; in CCSD(T) its class is unchecked against measurements", "CCSD(T)-corrected": -1.7, "RPA+rSE": -1.73, "RPA": -1.32, "r²SCAN+rVV10": -1.71, "rev-vdW-DF2": -1.43, "RPBE-D3": -1.7, "HSE06-D3": -1.73, "ωB97M-V": -1.74}], "agreement": {"margin": 0.05, "all methods": {"on_each_member's_sign": {"agree": 2, "disagree": 0}, "on_each_pair's_order": {"agree": 1, "disagree": 0}}, "RPA+rSE against CCSD(T)-corrected": {"on_each_member's_sign": {"agree": 2, "disagree": 0}, "on_each_pair's_order": {"agree": 1, "disagree": 0}, "mean_difference": -0.045, "mean_absolute_difference_as_percent_of_the_mean_size": 3.6, "mean_absolute_difference_in_changes_between_members_as_percent_of_their_mean_size": 3.2}, "RPA against CCSD(T)-corrected": {"on_each_member's_sign": {"agree": 2, "disagree": 0}, "on_each_pair's_order": {"agree": 1, "disagree": 0}, "mean_difference": 0.275, "mean_absolute_difference_as_percent_of_the_mean_size": 22.3, "mean_absolute_difference_in_changes_between_members_as_percent_of_their_mean_size": 22.6}, "r²SCAN+rVV10 against CCSD(T)-corrected": {"on_each_member's_sign": {"agree": 2, "disagree": 0}, "on_each_pair's_order": {"agree": 1, "disagree": 0}, "mean_difference": -0.08, "mean_absolute_difference_as_percent_of_the_mean_size": 6.5, "mean_absolute_difference_in_changes_between_members_as_percent_of_their_mean_size": 15.1}, "rev-vdW-DF2 against CCSD(T)-corrected": {"on_each_member's_sign": {"agree": 2, "disagree": 0}, "on_each_pair's_order": {"agree": 1, "disagree": 0}, "mean_difference": 0.145, "mean_absolute_difference_as_percent_of_the_mean_size": 11.7, "mean_absolute_difference_in_changes_between_members_as_percent_of_their_mean_size": 26.9}, "RPBE-D3 against CCSD(T)-corrected": {"on_each_member's_sign": {"agree": 2, "disagree": 0}, "on_each_pair's_order": {"agree": 1, "disagree": 0}, "mean_difference": -0.08, "mean_absolute_difference_as_percent_of_the_mean_size": 6.5, "mean_absolute_difference_in_changes_between_members_as_percent_of_their_mean_size": 17.2}, "HSE06-D3 against CCSD(T)-corrected": {"on_each_member's_sign": {"agree": 2, "disagree": 0}, "on_each_pair's_order": {"agree": 1, "disagree": 0}, "mean_difference": -0.105, "mean_absolute_difference_as_percent_of_the_mean_size": 8.5, "mean_absolute_difference_in_changes_between_members_as_percent_of_their_mean_size": 16.1}, "ωB97M-V against CCSD(T)-corrected": {"on_each_member's_sign": {"agree": 2, "disagree": 0}, "on_each_pair's_order": {"agree": 1, "disagree": 0}, "mean_difference": -0.115, "mean_absolute_difference_as_percent_of_the_mean_size": 9.3, "mean_absolute_difference_in_changes_between_members_as_percent_of_their_mean_size": 16.1}}}]}